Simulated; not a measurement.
{"material": "Fm-3m Al(100) on P4₁2₁2 TeO₂(100)", "family": "metals on semiconductors and insulators", "design": {"substrate": "TeO2", "film": "Al", "fit": 1}, "method": "One abrupt interface between two stoichiometric slabs in vacuum, at 0 K, with the film strained to the substrate. Indices are on the axes of each space group's standard setting. Each crystal was relaxed beforehand in r²SCAN+rVV10 in VASP. The learned potential PET-MAD ranked its faces and endings, and with D3 chose the arrangement, and but for magnetic metals and some other magnets set the film's thinning and inner displacements and each slab's far face, which DFT holds as they are. r²SCAN+rVV10 in our DFT code (PAW, 480 eV, dipole correction) relaxed up to 6 Å on each side of the interface, and the same atoms of each slab alone, for up to three pairs of endings. The values are those of the pair with the highest work of separation less the cost of its two cuts, which is the potential's less what the bare slabs gain in DFT. Band edges are those of the unstrained bulk crystals in HSE06, plus any spin–orbit shift from r²SCAN in VASP, lined up by the atoms' potentials in each slab's middle, and followed to the interface along any field there.", "check_against_measurements": {"summary": "The barriers were compared with published measurements on 249 pairs, whatever face was measured and with a pair's two barriers related by its measured gap, and were 0.45 eV off for electrons and 0.53 for holes (root mean square), with the largest misses on wide gaps. Their differences between two substrates under one metal beat predicting none, though for electrons only narrowly without the gaps of over 5 eV, but those between two metals on one substrate didn't: they were 0.44 eV off against 0.38, though 70% of those measured at 0.2 eV or more had the right sign. The works were compared with those of 62 pairs, mostly from liquid drops on ceramics or glass and then raised by 28% (the median by which the solid metals' calculated surface energies exceed their liquids' measured surface tensions), and were 0.76 J/m² too high on average, most of all on nitrides, SiC and diamond, and their differences were worse than predicting none (1.04 against 0.54 J/m²). The dipole is unchecked. Where two metals' barriers were calculated to differ by 0.65 eV or more, the measured difference was typically a third of that, so a ranking of metals is the calculation's, and may not hold in real contacts. The 25 electron barriers that were calculated at 0.6 eV or less, with 1.5 eV or more for holes, were 0.5 eV too low on average. About a fifth of the library was added after this comparison: most of its magnets, ordered alloys and semimetals, every crystal of over 24 atoms, and those with Pr, Nd or a noble gas. Eleven electron barriers with those metals, seven of them Cr's, were then 0.77 eV off, or 0.43 without Cr on BN, which was 2.2 eV too low. Three more were stopped unfinished.", "properties": {"electron barrier": {"bar": "missed, with an error in a change of substrate of 0.63 eV, against a bar of 0.40 and 1.31 for predicting no change", "least_change_taken_as_resolved": "0.65 eV"}, "hole barrier": {"bar": "missed, with an error in a change of substrate of 0.80 eV, against a bar of 0.40 and 1.71 for predicting no change", "least_change_taken_as_resolved": "0.8 eV"}}, "failed": {"a barrier's change between two metals on one substrate": "an error of 0.44 eV, against a bar of 0.40 and 0.38 for predicting no change", "work of separation": "an error in a change of 1.04 J/m², against a bar of 0.45 and 0.54 for predicting no change"}}, "warnings": ["Nothing tests how far the two crystals would react in time, or whether this interface could be grown. Other faces, endings or oxygen contents can give very different values."], "caution": "Some of these results are doubtful; see the notes after them.", "substrate": {"formula": "TeO2", "space_group": "P4_12_12", "lattice_lengths_A": [4.776, 4.776, 7.6], "face": "(100)", "cells_in_the_ending": 1, "outer_planes_before_relaxing": "Te, O at 0.5 Å, O₂ at 1.1 Å, O at 1.6 Å (the cut goes through a plane of Te₂, and leaves it partly filled, with Te)", "on_the_relaxed_bare_face": "each element's outermost atom lies at a depth of 0.0 Å for Te and 0.2 Å for O", "hse06_gap_eV": 4.13, "r2scan_rvv10_gap_without_spin_orbit_coupling_eV": 3.46, "spin_orbit_coupling_included": true, "bare_ionisation_energy_eV": 6.53, "bare_electron_affinity_eV": 2.41}, "film": {"formula": "Al", "space_group": "Fm-3m", "lattice_lengths_A": [3.978, 3.978, 3.978], "face": "(100)", "cells_in_the_ending": 1, "outer_planes_before_relaxing": "Al, Al at 2.0 Å", "note": "The lattice lengths are the unstrained crystal's, and the bare levels the strained film's.", "bare_work_function_eV": 4.33}, "fit": "14 cells of Al(100) on 3 of TeO₂(100), with [012] along [011], in 108.9 Å² and 228 atoms; the film is strained by +1.7% and −3.3% in the plane and +1.2% along its normal", "values": {"electron_barrier_eV": 1.49, "hole_barrier_eV": 2.64, "work_of_separation_J_per_m2": 2.51, "shortest_distance_across_A": 1.71, "interface_dipole_eV": 0.43}, "standard_errors": {}, "definitions": {"electron_barrier_eV": "The substrate's conduction edge less the Fermi level.", "hole_barrier_eV": "The Fermi level less the substrate's valence edge.", "work_of_separation_J_per_m2": "The energy to part the interface into two relaxed slabs, with the film still strained.", "shortest_distance_across_A": "The shortest distance between an atom of the substrate and one of the film.", "interface_dipole_eV": "How far joining raises the film's levels against the substrate's, from where a common vacuum level puts them."}, "search": ["the learned potential PET-MAD, with D3's dispersion, relaxed 32 placings, and has a work of separation of 1.99 J/m² for this one", "TeO₂ ends, before relaxing and in one cell of its face, in Te, O at 0.5 Å, O₂ at 1.1 Å, O at 1.6 Å (the cut goes through a plane of Te₂, and leaves it partly filled, with Te)"], "other_endings": [], "bonding": "shortest distance across 1.71 Å (Al–O, the film's atom first); contacts within 1.17 times their covalent radii and 0.7 Å of both atoms' shortest: Al–O 11.9 per nm² at 1.71–1.81 Å, Al–Te 3.7 per nm² at 2.63–2.66 Å", "structure": {"cell_A": [[4.776, 7.6, 0.0], [-9.552, 7.6, 0.0], [0.0, 0.0, 44.8]], "symbols": "Te O O O O Te Te O O O O Te Te O O O O Te Te O O O O Te Te O O O O Te Te O O O O Te Te O O O O Te Te O O O O Te Te O O O O Te Te O O O O Te Te O O O O Te Te O O O O Te Te O O O O Te Te O O O O Te Te O O O O Te Te O O O O Te Te O O O O Te Te O O O O Te Te O O O O Te Te O O O O Te Te O O O O Te Te O O O O Te Te O O O O Te Te O O O O Te Al Al Al Al Al Al Al Al Al Al Al Al Al Al Al Al Al Al Al Al Al Al Al Al Al Al Al Al Al Al Al Al Al Al Al Al Al Al Al Al Al Al Al Al Al Al Al Al Al Al Al Al Al Al Al Al Al Al Al Al Al Al Al Al Al Al Al Al Al Al Al Al Al Al Al Al Al Al Al Al Al Al Al Al", "substrate_atoms": 144, "positions_from_the_learned_potential_A": [[-0.1, 7.51, 6.77], [-6.37, 6.4, 6.94], [-3.12, 11.74, 7.74], [-0.72, 9.11, 7.5], [-8.67, 6.99, 8.33], [-2.53, 13.15, 8.72], [-2.3, 9.63, 8.98], [-1.15, 11.01, 9.56], [-4.05, 12.85, 10.16], [-1.66, 8.18, 10.07], [-3.53, 10.01, 10.62], [-4.66, 11.42, 11.23], [-0.13, 7.61, 11.39], [-6.03, 6.19, 11.94], [-3.04, 11.89, 12.49], [-0.66, 9.01, 12.56], [-8.4, 7.11, 13.06], [-2.5, 13.3, 13.61], [-2.28, 9.5, 13.83], [-1.16, 10.91, 14.38], [-4.12, 12.81, 14.87], [-1.73, 8.09, 14.95], [-3.54, 9.99, 15.45], [-4.67, 11.4, 16.0], [-0.11, 7.6, 16.22], [-6.01, 6.19, 16.76], [-3.04, 11.89, 17.26], [-0.66, 9.01, 17.34], [-8.4, 7.11, 17.84], [-2.5, 13.3, 18.39], [-2.28, 9.5, 18.6], [-1.16, 10.91, 19.15], [-4.12, 12.81, 19.65], [-1.73, 8.09, 19.73], [-3.56, 9.96, 20.27], [-4.68, 11.4, 20.79], [-0.14, 7.58, 21.0], [-5.92, 6.0, 21.45], [-3.08, 11.9, 22.03], [-0.81, 8.95, 22.2], [-8.15, 7.21, 22.48], [-2.52, 13.22, 23.27], [-2.34, 9.35, 23.45], [-1.59, 10.84, 24.27], [-4.12, 12.84, 24.36], [-1.57, 7.96, 24.6], [-3.91, 8.96, 25.85], [-3.87, 12.36, 26.36], [-4.88, 7.51, 6.77], [3.18, 6.4, 6.94], [1.65, 4.14, 7.74], [-5.49, 9.11, 7.5], [0.88, 6.99, 8.33], [2.24, 5.55, 8.72], [-7.08, 9.63, 8.98], [-5.93, 11.01, 9.56], [0.72, 5.25, 10.16], [-6.43, 8.18, 10.07], [1.24, 2.41, 10.62], [0.12, 3.82, 11.23], [-4.91, 7.61, 11.39], [3.52, 6.19, 11.94], [1.73, 4.29, 12.49], [-5.43, 9.01, 12.56], [1.16, 7.11, 13.06], [2.28, 5.7, 13.61], [-7.05, 9.5, 13.83], [-5.93, 10.91, 14.38], [0.66, 5.21, 14.87], [-6.51, 8.09, 14.95], [1.23, 2.39, 15.45], [0.11, 3.8, 16.0], [-4.88, 7.6, 16.22], [3.54, 6.19, 16.76], [1.73, 4.29, 17.26], [-5.43, 9.01, 17.34], [1.16, 7.11, 17.84], [2.28, 5.7, 18.39], [-7.05, 9.5, 18.6], [-5.93, 10.91, 19.15], [0.66, 5.21, 19.65], [-6.51, 8.09, 19.73], [1.31, 2.45, 20.32], [0.12, 3.82, 20.83], [-4.86, 7.48, 21.04], [3.68, 6.11, 21.49], [1.73, 4.3, 22.18], [-5.62, 8.72, 22.38], [1.37, 7.28, 22.49], [2.33, 5.8, 23.2], [-7.24, 9.19, 23.33], [-6.02, 10.38, 24.29], [0.84, 5.72, 24.57], [-7.2, 7.98, 24.85], [-1.26, 2.38, 27.08], [0.59, 4.03, 25.59], [4.68, 7.51, 6.77], [-1.59, 6.4, 6.94], [-3.12, 4.14, 7.74], [-0.72, 1.51, 7.5], [-3.89, 6.99, 8.33], [-2.53, 5.55, 8.72], [-2.3, 2.03, 8.98], [-1.15, 3.41, 9.56], [-4.05, 5.25, 10.16], [3.12, 8.18, 10.07], [1.24, 10.01, 10.62], [-4.66, 3.82, 11.23], [4.64, 7.61, 11.39], [-1.26, 6.19, 11.94], [-3.04, 4.29, 12.49], [-0.66, 1.41, 12.56], [-3.62, 7.11, 13.06], [-2.5, 5.7, 13.61], [-2.28, 1.9, 13.83], [-1.16, 3.31, 14.38], [-4.12, 5.21, 14.87], [3.04, 8.09, 14.95], [1.23, 9.99, 15.45], [-4.67, 3.8, 16.0], [4.67, 7.6, 16.22], [-1.23, 6.19, 16.76], [-3.04, 4.29, 17.26], [-0.66, 1.41, 17.34], [-3.62, 7.11, 17.84], [-2.5, 5.7, 18.39], [-2.28, 1.9, 18.6], [-1.16, 3.31, 19.15], [-4.12, 5.21, 19.65], [3.04, 8.09, 19.73], [1.25, 10.03, 20.25], [-4.72, 3.83, 20.8], [4.69, 7.59, 20.89], [-1.13, 6.11, 21.58], [-3.12, 4.27, 22.05], [-0.65, 1.35, 22.12], [-3.5, 7.05, 22.54], [-2.52, 5.57, 23.31], [-2.24, 1.99, 23.22], [-1.19, 3.46, 23.69], [-4.1, 5.19, 24.49], [3.07, 8.35, 24.61], [1.3, 10.12, 25.15], [-4.58, 4.03, 26.09], [-0.05, 3.04, 38.03], [1.65, 4.13, 35.99], [-0.05, 3.04, 33.96], [1.68, 4.1, 31.89], [-0.05, 3.1, 30.03], [1.85, 4.15, 27.94], [-2.78, 3.59, 38.03], [-1.08, 4.67, 35.99], [-2.78, 3.59, 33.96], [-1.08, 4.67, 31.96], [-2.84, 3.59, 29.88], [-1.19, 4.12, 27.71], [-4.83, 6.84, 38.03], [-3.13, 7.93, 35.99], [-4.83, 6.84, 33.96], [-3.14, 7.96, 31.95], [-4.79, 6.8, 30.0], [-4.95, 8.18, 27.64], [-7.56, 7.39, 38.03], [-5.85, 8.47, 35.99], [-7.56, 7.39, 33.96], [-5.84, 8.5, 31.92], [-7.51, 7.44, 29.82], [-7.37, 8.15, 26.63], [4.04, 7.93, 38.03], [-8.58, 9.02, 35.99], [4.04, 7.93, 33.96], [-8.56, 9.01, 31.94], [3.98, 7.98, 30.05], [0.22, 1.68, 27.86], [1.31, 8.47, 38.03], [-1.76, 1.96, 35.99], [1.31, 8.47, 33.96], [-1.78, 1.99, 31.96], [1.33, 8.44, 30.09], [2.35, 9.01, 26.08], [-0.74, 11.73, 38.03], [-3.81, 5.22, 35.99], [-0.74, 11.73, 33.96], [-3.84, 5.17, 31.93], [-0.76, 11.69, 29.74], [-3.31, 5.87, 27.72], [-3.46, 12.27, 38.03], [-6.54, 5.76, 35.99], [-3.47, 12.27, 33.96], [-6.55, 5.76, 31.87], [-3.46, 12.32, 29.71], [-6.3, 5.89, 27.8], [-6.19, 12.81, 38.03], [-4.49, 13.9, 35.99], [-6.19, 12.82, 33.96], [-4.45, 13.89, 31.88], [-6.17, 12.82, 29.88], [-4.66, 14.19, 27.98], [0.63, 5.76, 38.03], [2.33, 6.84, 35.99], [0.63, 5.76, 33.96], [2.35, 6.78, 31.97], [0.59, 5.74, 29.87], [2.07, 7.02, 27.94], [-1.42, 9.01, 38.03], [0.29, 10.1, 35.99], [-1.42, 9.02, 33.96], [0.24, 10.12, 31.95], [-1.47, 8.97, 29.95], [0.2, 9.69, 28.08], [-4.15, 9.56, 38.03], [-2.44, 10.64, 35.99], [-4.15, 9.56, 33.96], [-2.46, 10.69, 31.88], [-4.11, 9.6, 29.86], [-2.5, 7.91, 26.1], [-6.88, 10.1, 38.03], [-5.17, 11.19, 35.99], [-6.88, 10.1, 33.96], [-5.17, 11.19, 31.86], [-6.82, 10.04, 29.76], [-5.35, 10.14, 25.84], [-2.1, 6.3, 38.03], [-0.4, 7.39, 35.99], [-2.1, 6.3, 33.96], [-0.38, 7.39, 31.98], [-2.11, 6.3, 30.1], [-0.74, 7.14, 28.0]], "relaxed_positions_A": [[-0.1, 7.51, 6.77], [-6.37, 6.4, 6.94], [-3.12, 11.74, 7.74], [-0.72, 9.11, 7.5], [-8.67, 6.99, 8.33], [-2.53, 13.15, 8.72], [-2.3, 9.63, 8.98], [-1.15, 11.01, 9.56], [-4.05, 12.85, 10.16], [-1.66, 8.18, 10.07], [-3.53, 10.01, 10.62], [-4.66, 11.42, 11.23], [-0.13, 7.61, 11.39], [-6.03, 6.19, 11.94], [-3.04, 11.89, 12.49], [-0.66, 9.01, 12.56], [-8.4, 7.11, 13.06], [-2.5, 13.3, 13.61], [-2.28, 9.5, 13.83], [-1.16, 10.91, 14.38], [-4.12, 12.81, 14.87], [-1.73, 8.09, 14.95], [-3.54, 9.99, 15.45], [-4.67, 11.4, 16.0], [-0.11, 7.6, 16.22], [-6.01, 6.19, 16.76], [-3.04, 11.89, 17.26], [-0.66, 9.01, 17.34], [-8.4, 7.11, 17.84], [-2.5, 13.3, 18.39], [-2.28, 9.5, 18.6], [-1.16, 10.91, 19.15], [-4.12, 12.81, 19.65], [-1.73, 8.09, 19.73], [-3.56, 9.97, 20.26], [-4.67, 11.4, 20.78], [-0.11, 7.48, 20.98], [-5.96, 5.94, 21.4], [-3.08, 11.85, 22.09], [-0.82, 8.69, 22.39], [-8.05, 7.29, 22.46], [-2.5, 13.27, 23.18], [-2.57, 8.94, 23.19], [-1.98, 10.01, 24.69], [-4.2, 13.14, 24.24], [-2.56, 7.62, 24.57], [-3.94, 9.13, 26.52], [-4.07, 12.52, 26.13], [-4.88, 7.51, 6.77], [3.18, 6.4, 6.94], [1.65, 4.14, 7.74], [-5.49, 9.11, 7.5], [0.88, 6.99, 8.33], [2.24, 5.55, 8.72], [-7.08, 9.63, 8.98], [-5.93, 11.01, 9.56], [0.72, 5.25, 10.16], [-6.43, 8.18, 10.07], [1.24, 2.41, 10.62], [0.12, 3.82, 11.23], [-4.91, 7.61, 11.39], [3.52, 6.19, 11.94], [1.73, 4.29, 12.49], [-5.43, 9.01, 12.56], [1.16, 7.11, 13.06], [2.28, 5.7, 13.61], [-7.05, 9.5, 13.83], [-5.93, 10.91, 14.38], [0.66, 5.21, 14.87], [-6.51, 8.09, 14.95], [1.23, 2.39, 15.45], [0.11, 3.8, 16.0], [-4.88, 7.6, 16.22], [3.54, 6.19, 16.76], [1.73, 4.29, 17.26], [-5.43, 9.01, 17.34], [1.16, 7.11, 17.84], [2.28, 5.7, 18.39], [-7.05, 9.5, 18.6], [-5.93, 10.91, 19.15], [0.66, 5.21, 19.65], [-6.51, 8.09, 19.73], [1.26, 2.41, 20.28], [0.12, 3.85, 20.84], [-4.85, 7.36, 20.89], [3.77, 6.12, 21.56], [1.74, 4.32, 22.14], [-5.5, 8.53, 22.35], [1.44, 7.2, 22.41], [2.26, 5.75, 23.29], [-7.03, 9.18, 23.31], [-5.68, 10.25, 24.2], [0.71, 5.58, 24.47], [-7.09, 8.04, 24.85], [-1.29, 2.25, 27.04], [0.96, 3.9, 25.67], [4.68, 7.51, 6.77], [-1.59, 6.4, 6.94], [-3.12, 4.14, 7.74], [-0.72, 1.51, 7.5], [-3.89, 6.99, 8.33], [-2.53, 5.55, 8.72], [-2.3, 2.03, 8.98], [-1.15, 3.41, 9.56], [-4.05, 5.25, 10.16], [3.12, 8.18, 10.07], [1.24, 10.01, 10.62], [-4.66, 3.82, 11.23], [4.64, 7.61, 11.39], [-1.26, 6.19, 11.94], [-3.04, 4.29, 12.49], [-0.66, 1.41, 12.56], [-3.62, 7.11, 13.06], [-2.5, 5.7, 13.61], [-2.28, 1.9, 13.83], [-1.16, 3.31, 14.38], [-4.12, 5.21, 14.87], [3.04, 8.09, 14.95], [1.23, 9.99, 15.45], [-4.67, 3.8, 16.0], [4.67, 7.6, 16.22], [-1.23, 6.19, 16.76], [-3.04, 4.29, 17.26], [-0.66, 1.41, 17.34], [-3.62, 7.11, 17.84], [-2.5, 5.7, 18.39], [-2.28, 1.9, 18.6], [-1.16, 3.31, 19.15], [-4.12, 5.21, 19.65], [3.04, 8.09, 19.73], [1.15, 9.87, 20.15], [-4.6, 3.77, 20.81], [4.65, 7.61, 20.93], [-0.96, 5.97, 21.55], [-2.79, 4.14, 21.66], [-0.75, 1.31, 22.27], [-3.41, 6.94, 22.23], [-2.71, 5.26, 23.25], [-2.42, 1.84, 23.17], [-1.69, 3.31, 24.02], [-4.4, 4.68, 23.68], [2.64, 8.29, 24.67], [0.75, 9.56, 26.55], [-5.12, 5.0, 26.32], [-0.19, 3.3, 38.09], [1.52, 4.39, 36.04], [-0.19, 3.3, 34.01], [1.53, 4.4, 31.97], [-0.21, 3.32, 30.03], [1.59, 4.29, 28.19], [-2.92, 3.84, 38.09], [-1.21, 4.93, 36.04], [-2.92, 3.85, 34.01], [-1.23, 4.93, 32.0], [-2.9, 3.86, 29.89], [-1.22, 4.01, 27.44], [-4.96, 7.1, 38.09], [-3.26, 8.19, 36.04], [-4.96, 7.1, 34.01], [-3.24, 8.21, 32.04], [-4.92, 7.09, 30.1], [-4.95, 8.54, 27.9], [-7.69, 7.64, 38.09], [-5.99, 8.73, 36.04], [-7.69, 7.65, 34.01], [-5.97, 8.73, 32.06], [-7.71, 7.73, 30.09], [-7.29, 8.44, 26.59], [3.91, 8.19, 38.09], [-8.72, 9.27, 36.04], [3.91, 8.19, 34.01], [-8.71, 9.31, 32.04], [3.85, 8.19, 30.08], [0.2, 1.72, 27.91], [1.18, 8.73, 38.09], [-1.89, 2.22, 36.04], [1.18, 8.73, 34.01], [-1.93, 2.22, 32.02], [1.18, 8.73, 29.97], [2.26, 8.79, 26.31], [-0.87, 11.99, 38.09], [-3.94, 5.47, 36.04], [-0.87, 11.99, 34.01], [-3.95, 5.43, 32.02], [-0.84, 12.01, 30.0], [-3.09, 5.78, 27.8], [-3.6, 12.53, 38.09], [-6.67, 6.02, 36.04], [-3.6, 12.53, 34.01], [-6.67, 6.01, 32.05], [-3.51, 12.53, 29.92], [-6.52, 6.28, 28.14], [-6.33, 13.07, 38.09], [-4.62, 14.16, 36.04], [-6.33, 13.07, 34.01], [-4.61, 14.14, 32.0], [-6.22, 12.98, 29.98], [-4.58, 14.27, 28.07], [0.5, 6.02, 38.09], [2.2, 7.1, 36.04], [0.5, 6.02, 34.01], [2.19, 7.07, 32.02], [0.41, 6.03, 29.96], [2.17, 6.93, 28.15], [-1.55, 9.27, 38.09], [0.15, 10.36, 36.04], [-1.55, 9.27, 34.01], [0.15, 10.35, 32.01], [-1.52, 9.38, 29.89], [0.1, 10.42, 27.89], [-4.28, 9.82, 38.09], [-2.58, 10.9, 36.04], [-4.28, 9.82, 34.01], [-2.55, 10.92, 32.01], [-4.22, 9.85, 30.08], [-2.27, 8.74, 25.95], [-7.01, 10.36, 38.09], [-5.31, 11.44, 36.04], [-7.01, 10.36, 34.01], [-5.3, 11.42, 32.02], [-6.92, 10.27, 29.96], [-5.27, 10.18, 25.88], [-2.23, 6.56, 38.09], [-0.53, 7.64, 36.04], [-2.23, 6.56, 34.01], [-0.51, 7.67, 32.02], [-2.22, 6.65, 30.11], [-0.89, 7.56, 27.93]], "largest_force_eV_per_A": 0.058}, "notes_on_the_results": {"known_limit": "Against measurements of liquid metals on crystals with a gap, this method's works of separation did worse than predicting no change. They are those of ideal, clean faces, and can be many times the measured ones, above all on diamond, SiC and nitrides. ", "warnings": ["TeO₂'s bare levels, and so the dipole, are those of its partly filled plane, and may be far from a real surface's. So may the line-up, where the crystals hardly bond.", "The joined cell has rearranged, moving an atom of O in TeO₂ by 3.2 Å and an atom of Al in Al by 3.0 Å, and another search could end elsewhere.", "The crystals have begun to react or mix, and the values include that. These atoms have lost at least half of their shortest bonds to their own crystal, and are bonded to the other: 5 O of TeO₂ (from Te to Al), 3 Te of TeO₂ (from O to Al) and 2 Al of Al (from Al to O)."]}, "run_times": ["structure search with the learned potential PET-MAD and D3 (228 atoms): 986 s on 16 vCPUs (AMD EPYC).", "r²SCAN+rVV10 potentials and edges of a bulk crystal in our DFT code (12 atoms): 5 s on 16 vCPUs (AMD EPYC).", "HSE06 band edges of a bulk crystal in our DFT code (12 atoms): 10 s on 16 vCPUs (AMD EPYC).", "r²SCAN+rVV10 relaxation of a slab in our DFT code, 4 runs (84 to 228 atoms): 33 to 1,964 s each on 16 vCPUs (AMD EPYC).", "r²SCAN+rVV10 single point of a slab in our DFT code (228 atoms): 410 s on 60 vCPUs (Intel Xeon).", "r²SCAN+rVV10 single point of a slab in our DFT code, 2 runs (84 to 144 atoms): 27 to 327 s each on 16 vCPUs (AMD EPYC, Intel Xeon)."]}